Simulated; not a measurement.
{"material": "I4/mmm CaO₂(001) on P4/nmm PbClF(001)", "family": "junctions of semiconductors and insulators", "design": {"substrate": "PbClF", "film": "CaO2", "fit": 1}, "method": "One abrupt interface between two stoichiometric slabs in vacuum, at 0 K, with the film strained to the substrate. Indices are on the axes of each space group's standard setting. Each crystal was relaxed beforehand in r²SCAN+rVV10 in VASP. The learned potential PET-MAD ranked its faces and endings, and with D3 chose the arrangement, and but for magnetic metals and some other magnets set the film's thinning and inner displacements and each slab's far face, which DFT holds as they are. r²SCAN+rVV10 in our DFT code (PAW, 480 eV, dipole correction) relaxed up to 6 Å on each side of the interface, and the same atoms of each slab alone, for up to three pairs of endings. The values are those of the pair with the highest work of separation less the cost of its two cuts, which is the potential's. Band edges are those of the unstrained bulk crystals in HSE06, plus any spin–orbit shift, lined up by the atoms' potentials in each slab's middle, and followed to the interface along any field there. The spin–orbit shifts of PbClF are HSE06's own, on that build. They're how far the whole zone's edges move, against the mean potential, when the coupling is turned on.", "check_against_measurements": {"summary": "The valence offsets were compared with published measurements on 103 pairs, whatever face was measured, and the conduction offsets on 40, many of them derived from measured gaps. They were 0.91 and 0.93 eV off (root mean square). Half of the valence offsets were within 0.38 eV, but 19 missed by over 1 eV, and the worst by 3.9 eV. Sorted afterwards, those with a face that is said to be made neutral by a partly filled plane, or with a warning of a field, did no better than predicting no change, and those with a gap of over 6 eV were about 1.2 eV off. The work and the dipole are unchecked. About a fifth of the library was added after this comparison: most of its magnets, ordered alloys and semimetals, every crystal of over 24 atoms, and those with Pr, Nd or a noble gas.", "properties": {"valence offset": {"bar": "missed, with a mean error in a change of 0.92 eV, against a bar of 0.35 and 1.76 for predicting no change", "least_change_taken_as_resolved": "0.95 eV"}, "conduction offset": {"bar": "missed, with a mean error in a change of 0.70 eV, against a bar of 0.35 and 1.42 for predicting no change", "least_change_taken_as_resolved": "0.95 eV"}}}, "known_limit": "Our DFT code often warns that a k-mesh, which is shifted off Γ, lacks the crystal's symmetry. For 107 bulk crystals with that warning, the HSE06 gaps were within 0.1 eV of VASP's. Its effect on the slabs is untested.", "warnings": ["Nothing tests how far the two crystals would react in time, or whether this interface could be grown. Other faces, endings or oxygen contents can give very different values."], "caution": "Some of these results are doubtful; see the notes after them.", "substrate": {"formula": "PbClF", "space_group": "P4/nmm", "lattice_lengths_A": [4.088, 4.088, 7.194], "face": "(001)", "cells_in_the_ending": 1, "outer_planes_before_relaxing": "Cl, Pb at 1.0 Å, F₂ at 2.5 Å", "on_the_relaxed_bare_face": "each element's outermost atom lies at a depth of 0.0 Å for Cl, 1.1 Å for Pb and 2.6 Å for F", "hse06_gap_eV": 4.19, "r2scan_rvv10_gap_without_spin_orbit_coupling_eV": 3.88, "spin_orbit_coupling_included": true, "bare_ionisation_energy_eV": 8.15, "bare_electron_affinity_eV": 3.96}, "film": {"formula": "CaO2", "space_group": "I4/mmm", "lattice_lengths_A": [3.273, 3.273, 6.634], "face": "(001)", "cells_in_the_ending": 1, "outer_planes_before_relaxing": "O, Ca at 0.8 Å, O at 1.5 Å", "on_the_relaxed_bare_face": "each element's outermost atom lies at a depth of 0.0 Å for O and 0.8 Å for Ca", "note": "The lattice lengths are the unstrained crystal's, and the bare levels the strained film's.", "hse06_gap_eV": 5.02, "r2scan_rvv10_gap_without_spin_orbit_coupling_eV": 3.51, "spin_orbit_coupling_included": false, "bare_ionisation_energy_eV": 6.42, "bare_electron_affinity_eV": 1.41}, "fit": "8 cells of CaO₂(001) on 5 of PbClF(001), with [1-10] along [120], in 83.5 Å² and 234 atoms; the film is strained by −1.3% and −1.3% in the plane and +1.4% along its normal", "values": {"valence_offset_eV": 1.55, "conduction_offset_eV": 2.38, "work_of_separation_J_per_m2": 0.29, "shortest_distance_across_A": 2.84, "interface_dipole_eV": -0.17, "alignment": "staggered (type II), with the lower conduction edge in PbClF and the higher valence edge in CaO₂"}, "standard_errors": {}, "definitions": {"valence_offset_eV": "The film's valence edge less the substrate's.", "conduction_offset_eV": "The film's conduction edge less the substrate's.", "work_of_separation_J_per_m2": "The energy to part the interface into two relaxed slabs, with the film still strained.", "shortest_distance_across_A": "The shortest distance between an atom of the substrate and one of the film.", "interface_dipole_eV": "How far joining raises the film's levels against the substrate's, from where a common vacuum level puts them."}, "search": ["the learned potential PET-MAD, with D3's dispersion, relaxed 32 placings, and has a work of separation of 0.28 J/m² for this one", "PbClF ends, before relaxing and in one cell of its face, in Cl, Pb at 1.0 Å, F₂ at 2.5 Å", "CaO₂ ends, before relaxing and in one cell of its face, in O, Ca at 0.8 Å, O at 1.5 Å"], "other_endings": [], "bonding": "shortest distance across 2.84 Å (O–Cl, the film's atom first); contacts within 1.17 times their covalent radii and 0.7 Å of both atoms' shortest: Ca–Cl 2.4 per nm² at 3.15 Å", "structure": {"cell_A": [[4.088, 8.175, 0.0], [-8.175, 4.088, 0.0], [0.0, 0.0, 53.76]], "symbols": "Cl Pb F F Pb Cl Cl Pb F F Pb Cl Cl Pb F F Pb Cl Cl Pb F F Pb Cl Cl Pb F F Pb Cl Cl Pb F F Pb Cl Cl Pb F F Pb Cl Cl Pb F F Pb Cl Cl Pb F F Pb Cl Cl Pb F F Pb Cl Cl Pb F F Pb Cl Cl Pb F F Pb Cl Cl Pb F F Pb Cl Cl Pb F F Pb Cl Cl Pb F F Pb Cl O Ca O O Ca O O Ca O O Ca O O Ca O O Ca O O Ca O O Ca O O Ca O O Ca O O Ca O O Ca O O Ca O O Ca O O Ca O O Ca O O Ca O O Ca O O Ca O O Ca O O Ca O O Ca O O Ca O O Ca O O Ca O O Ca O O Ca O O Ca O O Ca O O Ca O O Ca O O Ca O O Ca O O Ca O O Ca O O Ca O O Ca O O Ca O O Ca O O Ca O O Ca O O Ca O O Ca O O Ca O O Ca O O Ca O O Ca O O Ca O", "substrate_atoms": 90, "positions_from_the_learned_potential_A": [[-2.04, 4.09, 6.63], [-4.09, 6.12, 7.72], [-4.09, 4.09, 9.21], [-2.04, 6.14, 9.21], [-2.04, 4.09, 10.7], [-4.09, 6.13, 11.76], [-2.04, 4.09, 13.9], [-4.09, 6.13, 14.95], [-4.09, 4.09, 16.43], [-2.04, 6.13, 16.43], [-2.04, 4.09, 17.91], [-4.09, 6.13, 18.96], [-2.04, 4.09, 21.1], [-4.09, 6.13, 22.14], [-4.09, 4.09, 23.64], [-2.05, 6.14, 23.65], [-2.05, 4.09, 25.14], [-4.06, 6.05, 26.19], [-2.04, 8.18, 6.63], [-4.09, 10.21, 7.72], [-4.09, 8.18, 9.21], [-2.04, 10.22, 9.21], [-2.04, 8.18, 10.7], [-4.09, 10.22, 11.76], [-2.04, 8.18, 13.9], [-4.09, 10.22, 14.95], [-4.09, 8.18, 16.43], [-2.04, 10.22, 16.43], [-2.04, 8.18, 17.91], [-4.09, 10.22, 18.96], [-2.04, 8.18, 21.1], [-4.1, 10.22, 22.15], [-4.1, 8.15, 23.65], [-2.04, 10.22, 23.63], [-2.05, 8.17, 25.14], [-4.12, 10.2, 26.1], [-6.13, 4.09, 6.63], [-0.01, 2.04, 7.72], [0.0, 0.01, 9.21], [-6.13, 6.14, 9.21], [-6.13, 4.09, 10.7], [-0.0, 2.04, 11.76], [-6.13, 4.09, 13.9], [-0.0, 2.04, 14.95], [0.0, 0.0, 16.43], [-6.13, 6.13, 16.43], [-6.13, 4.09, 17.91], [-0.0, 2.04, 18.96], [-6.13, 4.09, 21.1], [-0.0, 2.04, 22.15], [-0.0, 0.01, 23.63], [-6.11, 6.13, 23.64], [-6.13, 4.08, 25.12], [0.03, 2.08, 26.11], [-6.13, 8.18, 6.63], [-0.01, 6.12, 7.72], [0.0, 4.09, 9.21], [2.05, 6.14, 9.21], [2.04, 4.09, 10.7], [0.0, 6.13, 11.76], [2.04, 4.09, 13.9], [0.0, 6.13, 14.95], [-0.0, 4.09, 16.43], [2.04, 6.13, 16.43], [2.04, 4.09, 17.91], [0.0, 6.13, 18.96], [2.04, 4.09, 21.1], [-0.01, 6.13, 22.14], [0.02, 4.11, 23.64], [2.02, 6.14, 23.65], [2.04, 4.09, 25.12], [-0.07, 6.19, 26.2], [2.05, 8.18, 6.63], [-0.01, 10.21, 7.72], [0.0, 8.18, 9.21], [-2.04, 2.05, 9.21], [2.04, 8.18, 10.7], [0.0, 10.22, 11.76], [2.04, 8.18, 13.9], [0.0, 10.22, 14.95], [-0.0, 8.18, 16.43], [-2.04, 2.04, 16.43], [2.04, 8.18, 17.91], [0.0, 10.22, 18.96], [2.04, 8.18, 21.1], [-0.01, 10.22, 22.14], [-0.0, 8.17, 23.65], [-2.04, 2.04, 23.63], [2.04, 8.19, 25.13], [-4.07, 2.05, 26.12], [0.4, 3.46, 47.13], [-5.73, 6.52, 46.31], [0.4, 3.46, 45.62], [-5.74, 6.54, 43.73], [0.39, 3.47, 42.96], [-5.73, 6.53, 42.23], [0.4, 3.47, 40.37], [-5.73, 6.53, 39.62], [0.4, 3.47, 38.86], [-5.73, 6.53, 37.01], [0.4, 3.47, 36.25], [-5.73, 6.53, 35.5], [0.4, 3.47, 33.64], [-5.73, 6.54, 32.9], [0.39, 3.48, 32.14], [-5.72, 6.54, 30.22], [0.39, 3.45, 29.51], [-5.77, 6.53, 28.71], [2.44, 7.55, 47.13], [-3.69, 10.61, 46.31], [2.45, 7.55, 45.62], [-3.7, 10.62, 43.73], [2.44, 7.56, 42.96], [-3.69, 10.62, 42.23], [2.44, 7.55, 40.37], [-3.69, 10.62, 39.62], [2.44, 7.55, 38.86], [-3.69, 10.62, 37.01], [2.44, 7.55, 36.25], [-3.69, 10.62, 35.5], [2.44, 7.55, 33.64], [-3.69, 10.62, 32.9], [2.42, 7.56, 32.15], [-3.66, 10.6, 30.36], [2.45, 7.53, 29.66], [-3.68, 10.64, 28.86], [-6.75, 4.48, 47.13], [-4.71, 3.46, 46.31], [-6.75, 4.48, 45.62], [-4.72, 3.47, 43.73], [-6.76, 4.49, 42.96], [-4.71, 3.47, 42.23], [-6.75, 4.49, 40.37], [-4.71, 3.47, 39.62], [-6.75, 4.49, 38.86], [-4.71, 3.47, 37.01], [-6.75, 4.49, 36.25], [-4.71, 3.47, 35.5], [-6.75, 4.49, 33.64], [-4.71, 3.48, 32.89], [-6.75, 4.51, 32.15], [-4.69, 3.51, 30.22], [-6.76, 4.49, 29.66], [-4.75, 3.45, 28.72], [-3.69, 5.5, 47.13], [-1.64, 4.48, 46.31], [-3.69, 5.5, 45.62], [-1.65, 4.49, 43.73], [-3.69, 5.51, 42.96], [-1.64, 4.49, 42.23], [-3.69, 5.51, 40.37], [-1.64, 4.49, 39.62], [-3.69, 5.51, 38.86], [-1.65, 4.49, 37.01], [-3.69, 5.51, 36.25], [-1.64, 4.49, 35.5], [-3.69, 5.51, 33.64], [-1.65, 4.5, 32.91], [-3.68, 5.52, 32.14], [-1.67, 4.51, 30.06], [-3.7, 5.52, 29.27], [-1.64, 4.44, 28.55], [-4.71, 8.57, 47.13], [-2.66, 7.55, 46.31], [-4.71, 8.57, 45.62], [-2.67, 7.56, 43.73], [-4.72, 8.58, 42.96], [-2.67, 7.55, 42.23], [-4.71, 8.58, 40.37], [-2.67, 7.55, 39.62], [-4.71, 8.58, 38.86], [-2.67, 7.55, 37.01], [-4.71, 8.58, 36.25], [-2.67, 7.55, 35.5], [-4.71, 8.58, 33.64], [-2.67, 7.55, 32.9], [-4.71, 8.57, 32.14], [-2.63, 7.52, 30.11], [-4.7, 8.58, 29.56], [-2.67, 7.61, 28.6], [-1.64, 9.59, 47.13], [0.4, 8.57, 46.31], [-1.64, 9.59, 45.62], [0.39, 8.58, 43.73], [-1.65, 9.6, 42.96], [0.4, 8.58, 42.23], [-1.65, 9.6, 40.37], [0.4, 8.58, 39.62], [-1.64, 9.6, 38.86], [0.4, 8.58, 37.01], [-1.64, 9.6, 36.25], [0.4, 8.58, 35.5], [-1.65, 9.6, 33.64], [0.39, 8.57, 32.9], [-1.64, 9.6, 32.14], [0.38, 8.53, 30.22], [-1.64, 9.6, 29.57], [0.43, 8.58, 28.71], [-2.67, 2.44, 47.13], [-0.62, 1.42, 46.31], [-2.66, 2.44, 45.62], [-0.63, 1.43, 43.73], [-2.67, 2.45, 42.96], [-0.62, 1.42, 42.23], [-2.67, 2.44, 40.37], [-0.62, 1.42, 39.62], [-2.67, 2.44, 38.86], [-0.62, 1.42, 37.01], [-2.67, 2.44, 36.25], [-0.62, 1.42, 35.5], [-2.67, 2.44, 33.64], [-0.63, 1.43, 32.89], [-2.68, 2.46, 32.14], [-0.66, 1.43, 30.33], [-2.68, 2.43, 29.52], [-0.63, 1.38, 28.82], [-0.62, 6.52, 47.13], [1.42, 5.5, 46.31], [-0.62, 6.53, 45.62], [1.41, 5.52, 43.73], [-0.63, 6.53, 42.96], [1.42, 5.51, 42.23], [-0.62, 6.53, 40.37], [1.42, 5.51, 39.62], [-0.62, 6.53, 38.86], [1.42, 5.51, 37.01], [-0.62, 6.53, 36.25], [1.42, 5.51, 35.5], [-0.62, 6.53, 33.64], [1.41, 5.51, 32.89], [-0.64, 6.54, 32.14], [1.4, 5.47, 30.23], [-0.6, 6.52, 29.27], [1.47, 5.5, 28.72]], "relaxed_positions_A": [[-2.04, 4.09, 6.63], [-4.09, 6.12, 7.72], [-4.09, 4.09, 9.21], [-2.04, 6.14, 9.21], [-2.04, 4.09, 10.7], [-4.09, 6.13, 11.76], [-2.04, 4.09, 13.9], [-4.09, 6.13, 14.95], [-4.09, 4.09, 16.43], [-2.04, 6.13, 16.43], [-2.04, 4.09, 17.91], [-4.09, 6.13, 18.96], [-2.04, 4.09, 21.1], [-4.09, 6.13, 22.15], [-4.09, 4.09, 23.63], [-2.05, 6.13, 23.64], [-2.04, 4.09, 25.13], [-4.06, 6.06, 26.18], [-2.04, 8.18, 6.63], [-4.09, 10.21, 7.72], [-4.09, 8.18, 9.21], [-2.04, 10.22, 9.21], [-2.04, 8.18, 10.7], [-4.09, 10.22, 11.76], [-2.04, 8.18, 13.9], [-4.09, 10.22, 14.95], [-4.09, 8.18, 16.43], [-2.04, 10.22, 16.43], [-2.04, 8.18, 17.91], [-4.09, 10.22, 18.96], [-2.04, 8.18, 21.1], [-4.09, 10.22, 22.16], [-4.11, 8.15, 23.63], [-2.04, 10.22, 23.62], [-2.05, 8.16, 25.11], [-4.11, 10.2, 26.08], [-6.13, 4.09, 6.63], [-0.01, 2.04, 7.72], [0.0, 0.01, 9.21], [-6.13, 6.14, 9.21], [-6.13, 4.09, 10.7], [0.0, 2.04, 11.76], [-6.13, 4.09, 13.9], [0.0, 2.04, 14.95], [0.0, 0.0, 16.43], [-6.13, 6.13, 16.43], [-6.13, 4.09, 17.91], [0.0, 2.04, 18.96], [-6.13, 4.09, 21.1], [0.0, 2.04, 22.15], [0.0, 0.01, 23.62], [-6.12, 6.13, 23.64], [-6.12, 4.07, 25.1], [0.03, 2.08, 26.11], [-6.13, 8.18, 6.63], [-0.01, 6.12, 7.72], [0.0, 4.09, 9.21], [2.05, 6.14, 9.21], [2.04, 4.09, 10.7], [0.0, 6.13, 11.76], [2.04, 4.09, 13.9], [0.0, 6.13, 14.95], [0.0, 4.09, 16.43], [2.04, 6.13, 16.43], [2.04, 4.09, 17.91], [0.0, 6.13, 18.96], [2.04, 4.09, 21.1], [-0.01, 6.13, 22.15], [0.01, 4.11, 23.63], [2.02, 6.14, 23.64], [2.03, 4.09, 25.1], [-0.06, 6.19, 26.18], [2.05, 8.18, 6.63], [-0.01, 10.21, 7.72], [0.0, 8.18, 9.21], [-2.04, 2.05, 9.21], [2.04, 8.18, 10.7], [0.0, 10.22, 11.76], [2.04, 8.18, 13.9], [0.0, 10.22, 14.95], [0.0, 8.18, 16.43], [-2.04, 2.04, 16.43], [2.04, 8.18, 17.91], [0.0, 10.22, 18.96], [2.04, 8.18, 21.1], [-0.0, 10.22, 22.16], [-0.0, 8.17, 23.64], [-2.03, 2.04, 23.62], [2.04, 8.19, 25.1], [-4.07, 2.04, 26.1], [0.4, 3.46, 47.1], [-5.73, 6.53, 46.28], [0.4, 3.46, 45.58], [-5.74, 6.54, 43.69], [0.39, 3.47, 42.93], [-5.73, 6.53, 42.19], [0.4, 3.47, 40.34], [-5.73, 6.53, 39.58], [0.4, 3.47, 38.83], [-5.73, 6.53, 36.97], [0.4, 3.47, 36.22], [-5.73, 6.53, 35.47], [0.4, 3.47, 33.61], [-5.73, 6.54, 32.86], [0.39, 3.48, 32.11], [-5.72, 6.55, 30.23], [0.39, 3.45, 29.52], [-5.77, 6.54, 28.72], [2.44, 7.55, 47.1], [-3.69, 10.61, 46.28], [2.44, 7.55, 45.58], [-3.7, 10.63, 43.69], [2.44, 7.56, 42.93], [-3.69, 10.62, 42.19], [2.44, 7.56, 40.34], [-3.69, 10.62, 39.58], [2.44, 7.56, 38.83], [-3.69, 10.62, 36.97], [2.44, 7.56, 36.22], [-3.69, 10.62, 35.47], [2.44, 7.56, 33.61], [-3.69, 10.62, 32.86], [2.43, 7.55, 32.12], [-3.66, 10.61, 30.36], [2.45, 7.54, 29.67], [-3.69, 10.64, 28.86], [-6.75, 4.48, 47.1], [-4.71, 3.46, 46.28], [-6.75, 4.48, 45.58], [-4.72, 3.47, 43.69], [-6.76, 4.49, 42.93], [-4.71, 3.47, 42.19], [-6.76, 4.49, 40.34], [-4.71, 3.47, 39.58], [-6.76, 4.49, 38.83], [-4.71, 3.47, 36.97], [-6.76, 4.49, 36.22], [-4.71, 3.47, 35.47], [-6.76, 4.49, 33.61], [-4.7, 3.48, 32.85], [-6.75, 4.5, 32.12], [-4.69, 3.52, 30.23], [-6.76, 4.5, 29.67], [-4.75, 3.45, 28.72], [-3.69, 5.5, 47.1], [-1.64, 4.48, 46.28], [-3.69, 5.5, 45.58], [-1.65, 4.49, 43.69], [-3.69, 5.51, 42.93], [-1.65, 4.49, 42.19], [-3.69, 5.51, 40.34], [-1.65, 4.49, 39.58], [-3.69, 5.51, 38.83], [-1.65, 4.49, 36.97], [-3.69, 5.51, 36.22], [-1.65, 4.49, 35.47], [-3.69, 5.51, 33.61], [-1.65, 4.5, 32.88], [-3.68, 5.52, 32.11], [-1.67, 4.51, 30.06], [-3.7, 5.53, 29.27], [-1.64, 4.44, 28.55], [-4.71, 8.57, 47.1], [-2.67, 7.55, 46.28], [-4.71, 8.57, 45.58], [-2.68, 7.56, 43.69], [-4.72, 8.58, 42.93], [-2.67, 7.56, 42.19], [-4.71, 8.58, 40.34], [-2.67, 7.56, 39.58], [-4.71, 8.58, 38.83], [-2.67, 7.56, 36.97], [-4.71, 8.58, 36.22], [-2.67, 7.56, 35.47], [-4.71, 8.58, 33.61], [-2.66, 7.54, 32.86], [-4.71, 8.57, 32.12], [-2.63, 7.52, 30.12], [-4.69, 8.58, 29.58], [-2.67, 7.61, 28.61], [-1.64, 9.59, 47.1], [0.4, 8.57, 46.28], [-1.64, 9.59, 45.58], [0.39, 8.58, 43.69], [-1.65, 9.6, 42.93], [0.4, 8.58, 42.19], [-1.65, 9.6, 40.34], [0.4, 8.58, 39.58], [-1.65, 9.6, 38.83], [0.4, 8.58, 36.97], [-1.65, 9.6, 36.22], [0.4, 8.58, 35.47], [-1.65, 9.6, 33.61], [0.39, 8.57, 32.86], [-1.64, 9.59, 32.12], [0.38, 8.53, 30.22], [-1.63, 9.6, 29.59], [0.43, 8.59, 28.72], [-2.67, 2.44, 47.1], [-0.62, 1.42, 46.28], [-2.67, 2.44, 45.58], [-0.63, 1.43, 43.69], [-2.67, 2.45, 42.93], [-0.62, 1.42, 42.19], [-2.67, 2.45, 40.34], [-0.62, 1.42, 39.58], [-2.67, 2.45, 38.83], [-0.62, 1.42, 36.97], [-2.67, 2.45, 36.22], [-0.62, 1.42, 35.47], [-2.67, 2.45, 33.61], [-0.63, 1.43, 32.85], [-2.67, 2.46, 32.11], [-0.66, 1.43, 30.33], [-2.68, 2.44, 29.53], [-0.62, 1.39, 28.83], [-0.62, 6.52, 47.1], [1.42, 5.5, 46.28], [-0.62, 6.53, 45.58], [1.41, 5.52, 43.69], [-0.63, 6.53, 42.93], [1.42, 5.51, 42.19], [-0.62, 6.53, 40.34], [1.42, 5.51, 39.58], [-0.62, 6.53, 38.83], [1.42, 5.51, 36.97], [-0.62, 6.53, 36.22], [1.42, 5.51, 35.47], [-0.62, 6.53, 33.61], [1.41, 5.51, 32.85], [-0.63, 6.53, 32.11], [1.4, 5.48, 30.23], [-0.6, 6.52, 29.26], [1.47, 5.5, 28.73]], "largest_force_eV_per_A": 0.035}, "notes_on_the_results": {"warnings": ["The comparison with measurements had no search of the whole zone, and took every spin–orbit shift from r²SCAN, so it doesn't test how the edges of PbClF and CaO₂ are found here."]}, "run_times": ["structure search with the learned potential PET-MAD and D3 (234 atoms): 487 s on 16 vCPUs (AMD EPYC).", "r²SCAN+rVV10 potentials and edges of a bulk crystal in our DFT code, 2 runs (3 to 6 atoms): 4 to 6 s each on 16 vCPUs (AMD EPYC).", "HSE06 band edges of a bulk crystal in our DFT code, 2 runs (3 to 6 atoms): 6 to 7 s each on 16 vCPUs (AMD EPYC).", "r²SCAN+rVV10 relaxation of a slab in our DFT code, 3 runs (90 to 234 atoms): 48 to 826 s each on 16 vCPUs (AMD EPYC).", "r²SCAN+rVV10 single point of a slab in our DFT code, 3 runs (90 to 234 atoms): 21 to 282 s each on 16 vCPUs (AMD EPYC).", "HSE06 band edges of PbClF, at listed points and over the zone, in our DFT code (6 atoms): 9 s on 16 vCPUs (AMD EPYC).", "HSE06 band edges of PbClF over the zone, without and with spin–orbit coupling, each started from r²SCAN, in our DFT code (6 atoms): 44 s on 16 vCPUs (Intel Xeon).", "HSE06 band edges of CaO₂, at listed points and over the zone, in our DFT code (3 atoms): 11 s on 16 vCPUs (AMD EPYC)."]}